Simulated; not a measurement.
{"formula": "RaU2O7", "space_group": "I4_1/amd", "property": "effective masses", "method": {"name": "r²SCAN without spin–orbit coupling or phonons, as the bare bands' conductivity masses, averaged over each edge's carriers at 300 K", "program": "The DFT code and BoltzTraP2 26.3.1"}, "notes": ["A carrier's mass is the harmonic mean over directions.", "The distance to the next band is the least at one k-point, among the states within 0.1 eV of the edge.", "Values are capped at 50 mₑ. A heavier mass is only rough, and the interpolation's noise can make it far too light.", "In reality an actinide's 5f bands are much changed by spin–orbit coupling and by correlation, which are left out, so the figures for any edge that is made of them are only a rough guide.", "Coordinates of k are in the reciprocal axes of the conventional cell.", "The remaining notes are on the crystal's structure and ground state.", "Nearly all the compounds of Ra from which the hull is built are copies of like elements' compounds, so a missing competing phase is likelier than usual.", "Where empty 5f levels set the gap, that in r²SCAN can be far narrower than a hybrid functional's, and we haven't tested it against measurement.", "With spin–orbit coupling a gap in r²SCAN is usually too narrow, so it needn't be nearer the real one than the gap without."], "caution": "Some of these results are doubtful; see the notes after them.", "values": {"electron_mass_mₑ": 15, "electron_masses_by_direction_mₑ": {"in the ab plane": 11, "along c": "over 50"}, "electron_density_of_states_mass_mₑ": 23, "effective_density_of_conduction_states_at_300_K_per_cm3": 2.7e+21, "conduction_bottom_at": "Γ", "distance_to_the_next_conduction_band_eV": 0.0, "hole_mass_mₑ": 8.1, "hole_masses_by_direction_mₑ": {"in the ab plane": 5.7, "along c": "over 50"}, "hole_density_of_states_mass_mₑ": 13, "effective_density_of_valence_states_at_300_K_per_cm3": 1.2e+21, "valence_top_at": "zone-boundary point k = (0, 0, 1)", "distance_to_the_next_valence_band_eV": 0.0}, "structure": {"origin_choice": 2, "cell": {"a": 7.221, "c": 12.074}, "sites": [["Ra", "4a", 0, 0.75, 0.125], ["U", "8d", 0, 0, 0.5], ["O", "4b", 0, 0.25, 0.375], ["O", "8e", 0, 0.25, 0.155], ["O", "16f", 0.2414, 0, 0]], "relaxed_in": "r²SCAN", "starting_structure": "a guess, made by putting other elements into another crystal's structure, with its cell estimated from like compounds, by learned potentials and a fit to DFT's volumes"}, "ground_state": {"method": "r²SCAN", "program": "dft", "energy_above_hull_meV_per_atom": 0, "magnetic_order": "none"}, "notes_on_the_results": {"notes": ["Electrons, whose edge lies at Γ: 10.8 mₑ in the ab plane and 76 along c, with a harmonic mean of 15.1. Their density-of-states mass, with all bands and valleys, is 22.5 mₑ. Three bands meet at the edge, to within 5 meV.", "Holes, whose edge lies at the zone-boundary point k = (0, 0, 1): 5.74 mₑ in the ab plane and 50 along c, with a harmonic mean of 8.15. Their density-of-states mass, with all bands and valleys, is 12.9 mₑ. Two bands meet at the edge, to within 5 meV.", "With spin–orbit coupling the valence top is at Γ, so the holes' masses may differ from these."], "on_the_method": {"known_error": "We have no test on bands as narrow as its electrons' and holes', whose masses depend strongly on the functional, and whose real carriers often hop as small polarons."}}, "run_times": {"this_property": ["r²SCAN single point with band energies, 2 runs (20 atoms, 32 k-points): 21 s (bands at 1 k-point) and 35 s (bands at 27 k-points) on 4 vCPUs (Intel Xeon).", "r²SCAN single point with band energies, 4 runs (20 atoms, 32 k-points): from 14 s (bands at 102 k-points) to 2.1 min (bands at 320 k-points) on 16 vCPUs, summing to 3.4 min.", "BoltzTraP2, band interpolation and Boltzmann transport (20 atoms, 15 bands, 255 irreducible k-points): 10 s on 4 vCPUs (Intel Xeon).", "Together these used 59 vCPU-minutes."]}}